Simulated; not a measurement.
{"property": "how strain changes a point defect's energies", "host": "fluorite-type CaF2", "formula": "CaF2", "defect": "Y on a site of Ca paired with a vacancy of F", "symbol": "Y_Ca–v_F", "method": "Plane-wave PAW DFT, in a supercell of 120 sites with one k-point away from Γ, Gaussian smearing of 0.01 eV and no symmetry, at 0 K and without vibrations, dispersion or spin–orbit coupling. Each charge starts from its own lowest site, structure and spin, which a search of many sites, rebonded shapes and random moves had found in r²SCAN and HSE06, without strain and with an older build. HSE06 relaxed the atoms to 0.005 eV/Å without strain, and to 0.01 at each strain of the series. DD-r²SCAN and r²SCAN each moved the atoms again, without strain. Each method has its own lattice and elastic constants, and its cutoff's middle is 510 eV in HSE06, 570 eV in DD-r²SCAN and 570 eV in r²SCAN. DD-r²SCAN is a dielectric-dependent global hybrid on r²SCAN, whose 45.6% of exact exchange is the inverse of r²SCAN's optical permittivity. G₀W₀ gives only the slope of the host's gap, on r²SCAN's orbitals and lattice and among 4×4×4 k-points. Each relaxed cell was searched for lower electronic states, with an open shell's net spin held. A strained one starts from the unstrained structure and magnetic order, so another form may come lower under strain. Dipoles come from the stress less the perfect supercell's, averaged over the defect's own symmetry. Charged formation energies have Kumagai and Oba's correction, with r²SCAN's static permittivity and its slope in the strain. Their dipoles take the band edge's own slope, in place of the program's estimated offset.", "known_error": "Against measurements, and as a share of their mean size, HSE06 missed the volumes of 12 dopants in Si, Ge, GaAs and diamond by 20% on average, the pressure shifts of 16 levels in Si, Ge, GaAs and InP by 19%, and the traceless dipoles of 6 defects in Si and diamond by 26%, with every clear sign right. Most of those levels' shifts are largely the band's own. No other host was checked, and so no oxide or nitride.", "definitions": "Strain and stress are positive in tension. The conventional cell's a lies along x and its b in the plane of x and y, and tensors are listed as xx, yy, zz, yz, xz and xy. The elastic dipole is minus the formation energy's slope in the strain, with the atoms' chemical potentials fixed. The relaxation volume is that energy's slope in the pressure, where 1 Å³ is 6.24 meV/GPa. It's the crystal's change of volume at a fixed number of sites. An atom's listed neighbours are only its nearest, and may leave out bonds that are over about a tenth longer. So these volumes and the series leave out the new site that a vacancy's atom may take elsewhere, which its formation volume and enthalpy would include. A charged defect's values depend on where its electrons go, and have the Fermi level tied to the valence band's top unless they name the conduction band. Where a strain splits either edge, dipoles and slopes take its mean, while the series takes the highest valence state and the lowest conduction one. Under biaxial strain the crystal is a film on the named plane with a free face, and under uniaxial stress a bar along the named direction with free sides, both by linear elasticity. Slopes are for the printed orientation under each equivalent plane or direction. The series takes at each sign the one that lowers the energy most, as if the defect could turn. Each charge is oriented and turned by itself, so the difference of two charges' printed slopes needn't be a level's.", "notes": ["By the search it can also take the charge +2, at which it wasn't strained.", "All the methods share a supercell and k-point that needn't have the host's symmetry. Where an unpaired electron has nearly equal orbitals to choose from, that can pick one or turn the dipole."], "host_crystal": {"space_group": "Fm-3m", "a_b_c_Å": {"HSE06": [5.468, 5.468, 5.468], "DD-r²SCAN": [5.404, 5.404, 5.404], "r²SCAN": [5.438, 5.438, 5.438]}, "volume_per_atom_Å3": {"HSE06": 13.62, "DD-r²SCAN": 13.15, "r²SCAN": 13.4}, "bulk_modulus_GPa": {"HSE06": 83, "DD-r²SCAN": 95, "r²SCAN": 89}, "elastic_constants_in_HSE06_GPa": {"C11": 165, "C12": 43, "C44": 32}, "band_gap_eV": {"HSE06": 9.34, "DD-r²SCAN": 12.89, "r²SCAN": 8.03}, "gap_under_pressure_meV_per_GPa": {"HSE06": 76.0, "DD-r²SCAN": 70.9, "r²SCAN": 67.1, "G₀W₀": 65.9}, "dipole_to_add_per_unit_charge_for_the_conduction_band_in_HSE06_eV": [6.3, 6.3, 6.3, 0.0, 0.0, 0.0]}, "states": [{"charge": 1, "net_spin_μB": 1, "structure_in_HSE06": {"point_group_within_0.04_Å": "3m", "in_words": "One Y has 7 F at 2.27 to 2.31 Å, and lies on a site of Ca, which in the perfect crystal has 8 neighbours at a mean 2.37 Å. A site of F, which in the perfect crystal has 4 neighbours at a mean 2.37 Å, is empty, with 1 Y at 2.37 Å and 3 Ca at 2.43 Å from its middle. The largest moments, in μB, are 0.30 on Y, 0.15 on Ca, 0.15 on Ca and 0.15 on Ca.", "nearest_atoms_Å": ["Y -0.68 0.69 0.69", "F -2.00 2.00 -0.63", "F -1.97 -0.64 -0.64", "F 0.64 1.98 -0.64", "F -2.00 -0.63 2.00", "F 0.64 -0.64 1.97", "F 0.62 2.00 2.00", "F -2.02 2.02 2.02", "Ca 2.09 0.70 -2.09", "Ca 2.09 -2.09 0.70", "Ca -0.70 -2.10 -2.10"]}, "Bader_charges_and_volumes_in_HSE06": "Y +1.89 e and 21.0 Å³; the perfect host's Ca +1.71 e and 11.4 Å³; the perfect host's F -0.86 e and 14.6 Å³", "elastic_dipole_eV": {"HSE06": [0.0, 0.0, 0.0, 0.0, 0.0, 0.0], "DD-r²SCAN": [0.4, 0.4, 0.4, -0.1, 0.1, 0.1], "r²SCAN": [0.4, 0.4, 0.4, -0.1, 0.1, 0.1]}, "relaxation_volume_Å3": {"HSE06": 0.1, "DD-r²SCAN": 0.6, "r²SCAN": 0.7}, "relaxation_volume_with_the_Fermi_level_at_the_conduction_band_Å3": {"HSE06": 12.3, "DD-r²SCAN": 12.0, "r²SCAN": 11.5}, "slopes_of_the_formation_energy": {"meV_per_%_of_biaxial_strain": {"(0 0 1), (0 1 0), (1 0 0)": {"HSE06": -1, "DD-r²SCAN": -5, "r²SCAN": -6}}, "meV_per_%_of_strain_under_uniaxial_stress": {"[1 1 0], [1 -1 0], [1 0 -1], [0 1 1], [1 0 1], [0 1 -1]": {"HSE06": 0, "DD-r²SCAN": -1, "r²SCAN": -2}}}}, {"charge": 0, "net_spin_μB": 0, "structure_in_HSE06": {"point_group_within_0.1_Å": "3m", "in_words": "One Y has 6 F at 2.30 to 2.32 Å and 1 F at 2.52 Å, and lies on a site of Ca, which in the perfect crystal has 8 neighbours at a mean 2.37 Å. A site of F, which in the perfect crystal has 4 neighbours at a mean 2.37 Å, is empty, with 1 Y at 2.24 Å and 3 Ca at 2.32 Å from its middle.", "nearest_atoms_Å": ["Y 0.65 -0.65 0.65", "F -0.59 0.59 2.14", "F -0.59 -2.14 -0.59", "F 2.14 0.59 -0.59", "F 2.04 0.60 2.03", "Ca -2.00 2.00 0.67", "Ca -2.00 -0.67 -2.00", "F -0.59 -2.04 2.03", "F 2.03 -2.04 -0.59", "Ca 0.68 1.99 -2.00", "F 2.10 -2.10 2.10"]}, "Bader_charges_and_volumes_in_HSE06": "Y +1.32 e and 25.9 Å³", "elastic_dipole_eV": {"HSE06": [1.5, 1.5, 1.5, -0.3, 0.3, -0.3], "DD-r²SCAN": [1.8, 1.8, 1.8, -0.2, 0.2, -0.2], "r²SCAN": [1.7, 1.7, 1.7, -0.2, 0.2, -0.2]}, "relaxation_volume_Å3": {"HSE06": 2.8, "DD-r²SCAN": 3.1, "r²SCAN": 3.1}, "slopes_of_the_formation_energy": {"meV_per_%_of_biaxial_strain": {"(0 0 1), (0 1 0), (1 0 0)": {"HSE06": -22, "DD-r²SCAN": -26, "r²SCAN": -25}}, "meV_per_%_of_strain_under_uniaxial_stress": {"[1 1 0], [1 0 -1], [0 1 1]": {"HSE06": -2, "DD-r²SCAN": -4, "r²SCAN": -3}, "[1 -1 0], [1 0 1], [0 1 -1]": {"HSE06": -10, "DD-r²SCAN": -10, "r²SCAN": -9}}}}, {"charge": -1, "net_spin_μB": 1, "structure_in_HSE06": {"point_group_within_0.04_Å": "m", "in_words": "One Y has 6 F at 2.34 to 2.46 Å and 1 F at 2.66 Å, and lies 0.25 Å from a site of Ca, which in the perfect crystal has 8 neighbours at a mean 2.37 Å. A site of F, which in the perfect crystal has 4 neighbours at a mean 2.37 Å, is empty, with 1 Y at 2.12 Å and 3 Ca at 2.23 to 2.30 Å from its middle. The largest moments, in μB, are 0.46 on Y and 0.16 on Ca.", "nearest_atoms_Å": ["Y 0.63 -0.60 0.60", "Ca 0.68 1.88 -1.88", "Ca -1.93 1.95 0.73", "Ca -1.93 -0.73 -1.94", "F 2.29 0.57 -0.56", "F -0.65 0.54 2.26", "F -0.65 -2.26 -0.54", "F 2.10 0.57 2.12", "F 2.10 -2.13 -0.56", "F -0.61 -2.10 2.10", "F 2.13 -2.15 2.16"]}, "Bader_charges_and_volumes_in_HSE06": "Y +0.79 e and 30.6 Å³", "elastic_dipole_eV": {"HSE06": [5.2, 4.9, 4.9, -0.2, 0.0, 0.0], "DD-r²SCAN": [5.9, 5.2, 5.2, -0.1, -0.1, 0.1], "r²SCAN": [5.2, 4.8, 4.8, -0.1, -0.1, 0.1]}, "relaxation_volume_Å3": {"HSE06": 9.6, "DD-r²SCAN": 9.2, "r²SCAN": 8.9}, "relaxation_volume_with_the_Fermi_level_at_the_conduction_band_Å3": {"HSE06": -2.6, "DD-r²SCAN": -2.2, "r²SCAN": -1.9}, "slopes_of_the_formation_energy": {"meV_per_%_of_biaxial_strain": {"(0 0 1), (0 1 0)": {"HSE06": -75, "DD-r²SCAN": -81, "r²SCAN": -74}, "(1 0 0)": {"HSE06": -71, "DD-r²SCAN": -71, "r²SCAN": -67}}, "meV_per_%_of_strain_under_uniaxial_stress": {"[1 1 0], [1 -1 0], [1 0 -1], [1 0 1]": {"HSE06": -20, "DD-r²SCAN": -23, "r²SCAN": -19}, "[0 1 1]": {"HSE06": -15, "DD-r²SCAN": -18, "r²SCAN": -16}, "[0 1 -1]": {"HSE06": -22, "DD-r²SCAN": -21, "r²SCAN": -20}}}}], "levels": [{"transition": "(+1/0)", "above_the_valence_band_eV": {"HSE06": 7.64, "DD-r²SCAN": 10.16, "r²SCAN": 6.6}, "growth_of_its_distance_from_the_valence_band_meV_per_GPa": {"HSE06": 17, "DD-r²SCAN": 15, "r²SCAN": 14}, "growth_of_its_distance_from_the_conduction_band_meV_per_GPa": {"HSE06": 59, "DD-r²SCAN": 55, "r²SCAN": 53}}, {"transition": "(0/-1)", "above_the_valence_band_eV": {"HSE06": 9.1, "DD-r²SCAN": 11.63, "r²SCAN": 7.92}, "growth_of_its_distance_from_the_valence_band_meV_per_GPa": {"HSE06": 42, "DD-r²SCAN": 38, "r²SCAN": 36}, "growth_of_its_distance_from_the_conduction_band_meV_per_GPa": {"HSE06": 34, "DD-r²SCAN": 33, "r²SCAN": 31}}], "agreement_of_the_methods": "Each of the defect's volumes and slopes has 3 methods. Of the 16 that aren't close to zero, they agree on every sign, and their range is a median 10% of the largest size. They agree on the order of the charges' volumes.", "series_in_HSE06": {"hydrostatic_pressure": {"volume_change_%": [-1.5, 0.0, 1.5], "pressure_GPa": [1.3, 0.0, -1.21], "band_gap_eV": [9.437, 9.341, 9.246], "charge_+1": {"change_in_formation_energy_meV": [0, 0, -1], "the_same_at_the_conduction_band_meV": [96, 0, -95], "mean_distance_from_Y_to_its_7_nearest_F_Å": [2.272, 2.28, 2.287], "mean_distance_from_an_empty_site_of_F_to_its_neighbours_Å": [2.398, 2.414, 2.431]}, "charge_0": {"change_in_formation_energy_meV": [21, 0, -23], "mean_distance_from_Y_to_its_7_nearest_F_Å": [2.332, 2.341, 2.349], "mean_distance_from_an_empty_site_of_F_to_its_neighbours_Å": [2.284, 2.3, 2.316]}, "charge_-1": {"change_in_formation_energy_meV": [73, 0, -76], "mean_distance_from_Y_to_its_6_nearest_F_Å": [2.389, 2.399, 2.409], "mean_distance_from_an_empty_site_of_F_to_its_neighbours_Å": [2.22, 2.235, 2.25]}, "(+1/0)_above_the_valence_band_eV": [7.66, 7.639, 7.616], "(0/-1)_above_the_valence_band_eV": [9.148, 9.096, 9.044]}, "biaxial_strain_on_(0 0 1)_unless_another_is_named": {"strain_%": [-2.0, -1.0, 0.0, 1.0, 2.0], "stress_GPa": [-3.94, -1.91, 0.0, 1.8, 3.49], "volume_change_per_unit_strain": 1.48, "band_gap_eV": [9.45, 9.402, 9.341, 9.188, 9.03], "rise_of_the_valence_top_beyond_its_mean_slope_meV": [63, 29, 0, 56, 113], "charge_+1": {"change_in_formation_energy_meV": [55, 27, 0, 54, 103], "the_same_at_the_conduction_band_meV": [164, 88, 0, -99, -208], "mean_distance_from_Y_to_its_7_nearest_F_Å": [2.266, 2.273, 2.28, 2.287, 2.293], "mean_distance_from_an_empty_site_of_F_to_its_neighbours_Å": [2.383, 2.398, 2.414, 2.431, 2.447]}, "charge_0": {"change_in_formation_energy_meV": [36, 20, 0, -23, -51], "mean_distance_from_Y_to_its_7_nearest_F_Å": [2.324, 2.332, 2.341, 2.349, 2.357], "mean_distance_from_an_empty_site_of_F_to_its_neighbours_Å": [2.27, 2.285, 2.3, 2.316, 2.333]}, "charge_-1": {"plane": ["(1 0 0)", "(1 0 0)", null, "(0 0 1)", "(0 0 1)"], "change_in_formation_energy_meV": [62, 36, 0, -133, -277], "mean_distance_from_Y_to_its_6_nearest_F_Å": [2.381, 2.39, 2.399, 2.409, 2.419], "mean_distance_from_an_empty_site_of_F_to_its_neighbours_Å": [2.209, 2.221, 2.235, 2.251, 2.266]}, "(+1/0)_above_the_valence_band_eV": [7.619, 7.631, 7.639, 7.562, 7.485], "(0/-1)_above_the_valence_band_eV": [9.123, 9.113, 9.096, 8.987, 8.87]}, "uniaxial_stress_along_[1 1 0]_unless_another_is_named": {"strain_%": [-1.0, 0.0, 1.0], "stress_GPa": [-0.98, 0.0, 0.94], "volume_change_per_unit_strain": 0.38, "band_gap_eV": [9.358, 9.341, 9.302], "rise_of_the_valence_top_beyond_its_mean_slope_meV": [7, 0, 14], "charge_+1": {"direction": ["[1 -1 0]", null, "[1 1 0]"], "change_in_formation_energy_meV": [6, 0, 13], "the_same_at_the_conduction_band_meV": [23, 0, -26], "mean_distance_from_Y_to_its_7_nearest_F_Å": [2.279, 2.28, 2.282], "mean_distance_from_an_empty_site_of_F_to_its_neighbours_Å": [2.41, 2.414, 2.418]}, "charge_0": {"direction": ["[1 1 0]", null, "[1 -1 0]"], "change_in_formation_energy_meV": [2, 0, -10], "mean_distance_from_Y_to_its_7_nearest_F_Å": [2.338, 2.341, 2.343], "mean_distance_from_an_empty_site_of_F_to_its_neighbours_Å": [2.296, 2.3, 2.304]}, "charge_-1": {"direction": ["[0 1 1]", null, "[0 1 -1]"], "change_in_formation_energy_meV": [6, 0, -37], "mean_distance_from_Y_to_its_6_nearest_F_Å": [2.394, 2.399, 2.398], "mean_distance_from_an_empty_site_of_F_to_its_neighbours_Å": [2.229, 2.235, 2.237]}, "(+1/0)_above_the_valence_band_eV": [7.635, 7.639, 7.615], "(0/-1)_above_the_valence_band_eV": [9.101, 9.096, 9.069]}}, "run_times": ["HSE06 relaxation and search for lower states of the perfect supercell, in the DFT code (120 atoms): 22 s on one H200.", "HSE06 relaxation and search for lower states, in the DFT code, 3 runs (119 atoms): 24 to 30 s each on one H100.", "HSE06 relaxations and searches for lower states under strain of the perfect supercell, in the DFT code, 7 runs (120 atoms): 34 to 62 s each on one H200.", "HSE06 relaxations and searches for lower states under strain, in the DFT code, 3 runs (119 atoms): 138 to 191 s each on one H100.", "DD-r²SCAN relaxation and search for lower states of the perfect supercell, in the DFT code (120 atoms): 37 s on one H200.", "DD-r²SCAN relaxation and search for lower states, in the DFT code, 3 runs (119 atoms): 43 to 52 s each on one H100.", "r²SCAN relaxation and search for lower states of the perfect supercell, in the DFT code (120 atoms): 142 s on 8 vCPUs (AMD EPYC).", "r²SCAN relaxation and search for lower states, in the DFT code, 3 runs (119 atoms): 179 to 312 s each on 8 vCPUs (AMD EPYC 9755)."]}